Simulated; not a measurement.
{"material": "amorphous Si₅₈Y₃₇Ti₅ oxide", "family": "silicate, aluminate and oxynitride glasses", "design": {"Al": 0, "Mg": 0, "Sr": 0, "La": 0, "Y": 37, "Sc": 0, "Ta": 0, "Ti": 5, "nitrogen": 0}, "nominal_atomic_percent": {"Si": 20.6, "Y": 13.14, "Ti": 1.78, "O": 64.48}, "method": "One small cell of this glass, which a learned potential quenched from the melt. r²SCAN in the DFT code relaxed the atoms without spin, in a cell whose volume the potential had set, and HSE06 was run on the result. A gap lies between a cell's highest filled and lowest empty levels at Γ, so tail and defect states count. The formation energy is from the elements' crystals and O₂ and N₂ molecules, with no correction. The quench is many orders of magnitude faster than any real melt's, and the glass has no hydrogen or pores, so a deposited film may be denser or lighter. This composition may crystallise or unmix when it is really melted.", "check_against_measurements": "None of these values has been checked against measurements.", "atoms_in_the_cell": {"O": 51, "Si": 17, "Ti": 1, "Y": 10}, "shows_crystalline_order": false, "formation_energy_ev_per_atom": -3.228, "r2scan_gap_ev": 3.815, "hse06_gap_ev": 5.206, "relaxation": {"converged": true, "steps": 7, "energy_change_ev": -0.095, "largest_force_left_ev_per_angstrom": 0.048}, "structure_from_the_learned_potential": {"cubic_cell_side_angstrom": 10.324, "positions_angstrom": {"O": [[8.31, 7.712, 0.763], [9.33, 9.261, 3.753], [0.336, 8.752, 1.65], [8.731, 1.493, 4.387], [9.861, 9.716, 6.563], [7.223, 0.025, 2.551], [5.954, 0.085, 10.215], [4.562, 10.16, 5.238], [0.339, 3.564, 0.991], [8.345, 4.923, 0.22], [6.16, 8.057, 9.412], [8.133, 4.136, 5.096], [2.212, 9.471, 6.771], [7.225, 9.79, 5.172], [2.544, 3.586, 7.315], [5.291, 4.442, 5.797], [3.95, 9.436, 8.747], [8.536, 4.904, 7.433], [1.268, 5.614, 8.156], [5.978, 4.666, 8.871], [0.206, 3.763, 6.055], [8.447, 2.27, 0.543], [5.316, 5.89, 0.895], [9.499, 7.328, 8.133], [4.803, 7.906, 2.546], [9.776, 6.534, 2.662], [2.381, 9.93, 2.48], [1.072, 4.683, 3.507], [6.208, 9.9, 7.491], [0.29, 2.608, 8.516], [1.244, 9.93, 4.499], [4.93, 3.296, 0.621], [1.216, 1.558, 6.155], [6.003, 1.801, 6.046], [4.543, 1.172, 2.549], [3.813, 5.993, 7.238], [1.505, 0.167, 9.107], [2.445, 2.272, 3.41], [1.633, 7.299, 4.024], [9.816, 6.181, 5.249], [0.304, 6.618, 0.126], [6.405, 3.041, 3.31], [0.183, 0.925, 2.363], [4.606, 6.793, 4.81], [3.969, 4.671, 3.071], [8.777, 3.848, 2.644], [6.516, 6.666, 6.726], [3.376, 4.862, 9.613], [6.827, 5.655, 3.34], [1.818, 7.934, 8.832], [2.454, 1.874, 0.92]], "Si": [[9.804, 7.414, 1.305], [9.042, 3.737, 0.987], [0.543, 9.761, 2.946], [7.482, 4.193, 3.567], [1.061, 2.852, 7.175], [2.377, 9.375, 8.417], [0.541, 6.17, 3.821], [5.097, 6.052, 6.174], [5.541, 9.473, 8.923], [0.953, 10.252, 6.076], [9.311, 4.823, 6.046], [2.787, 5.043, 8.061], [4.983, 4.686, 10.162], [0.58, 6.922, 8.87], [8.158, 0.093, 3.892], [2.944, 1.128, 2.274], [5.928, 0.17, 5.985]], "Ti": [[5.076, 6.095, 2.891]], "Y": [[4.523, 2.718, 4.367], [7.605, 6.344, 9.15], [6.75, 3.597, 7.086], [6.428, 8.653, 1.279], [2.403, 4.0, 1.606], [0.397, 1.437, 0.044], [6.35, 1.785, 1.324], [3.356, 8.641, 4.196], [8.599, 8.104, 6.159], [0.197, 2.595, 3.873]]}}, "structure_relaxed_by_dft": {"cubic_cell_side_angstrom": 10.324, "positions_angstrom": {"O": [[8.297, 7.717, 0.764], [9.332, 9.25, 3.775], [0.314, 8.77, 1.648], [8.724, 1.481, 4.367], [9.901, 9.731, 6.588], [7.235, 0.008, 2.531], [5.946, 0.079, 10.198], [4.597, 10.121, 5.249], [0.345, 3.561, 0.977], [8.35, 4.94, 0.232], [6.149, 8.039, 9.401], [8.116, 4.13, 5.105], [2.243, 9.47, 6.738], [7.24, 9.779, 5.166], [2.508, 3.589, 7.375], [5.27, 4.426, 5.803], [3.965, 9.451, 8.709], [8.543, 4.877, 7.448], [1.254, 5.62, 8.194], [5.979, 4.638, 8.892], [0.199, 3.763, 6.047], [8.429, 2.29, 0.548], [5.348, 5.883, 0.914], [9.492, 7.335, 8.117], [4.777, 7.882, 2.561], [9.791, 6.527, 2.649], [2.372, 9.924, 2.471], [1.074, 4.677, 3.515], [6.252, 9.908, 7.497], [0.204, 2.621, 8.502], [1.239, 9.987, 4.493], [4.895, 3.296, 0.639], [1.226, 1.565, 6.183], [6.013, 1.795, 6.047], [4.536, 1.166, 2.561], [3.807, 5.982, 7.255], [1.514, 0.211, 9.044], [2.452, 2.274, 3.393], [1.633, 7.285, 4.037], [9.809, 6.174, 5.252], [0.286, 6.662, 0.114], [6.411, 3.044, 3.291], [0.156, 0.927, 2.356], [4.61, 6.792, 4.831], [3.98, 4.668, 3.067], [8.792, 3.865, 2.649], [6.497, 6.627, 6.766], [3.383, 4.885, 9.635], [6.843, 5.663, 3.351], [1.811, 7.968, 8.816], [2.455, 1.848, 0.909]], "Si": [[9.79, 7.43, 1.307], [9.042, 3.743, 0.98], [0.548, 9.776, 2.939], [7.492, 4.196, 3.566], [1.028, 2.855, 7.195], [2.388, 9.407, 8.386], [0.539, 6.164, 3.821], [5.089, 6.04, 6.186], [5.556, 9.46, 8.911], [0.983, 10.263, 6.075], [9.297, 4.82, 6.051], [2.776, 5.055, 8.093], [4.99, 4.686, 10.187], [0.576, 6.953, 8.864], [8.159, 0.082, 3.871], [2.943, 1.113, 2.27], [5.951, 0.166, 5.989]], "Ti": [[5.09, 6.078, 2.907]], "Y": [[4.537, 2.731, 4.351], [7.61, 6.335, 9.127], [6.741, 3.592, 7.097], [6.403, 8.627, 1.274], [2.429, 3.961, 1.599], [0.392, 1.437, 0.034], [6.331, 1.77, 1.314], [3.371, 8.626, 4.205], [8.653, 8.154, 6.114], [0.184, 2.582, 3.849]]}}, "run_times": ["a learned potential's quench at 7 K/ps in LAMMPS, 4 melts to a run, 4 runs (397 atoms): 3,460 to 4,140 s each on 4 vCPUs (AMD EPYC).", "a learned potential's quench of 6 small cells in LAMMPS (79 atoms): 236 s on 4 vCPUs (AMD EPYC).", "r²SCAN relaxation, 6 runs (79 to 84 atoms): 36 to 75 s each on 16 vCPUs (AMD EPYC, Intel Xeon).", "r²SCAN single point, 6 runs (79 to 84 atoms): 6 to 13 s each on 16 vCPUs (AMD EPYC).", "HSE06 single point, 6 runs (79 to 84 atoms): 13 to 25 s each on 16 vCPUs (AMD EPYC, Intel Xeon)."]}